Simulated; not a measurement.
{"formula": "Ru2RhGa3", "space_group": "Cmmm", "property": "Bader charges", "method": {"name": "r²SCAN, with Bader's analysis of the density", "program": "our DFT code", "known_error": "In our tests on over 100 crystals, our DFT code's and VASP's mean charges of an element differed by 0.01 e in the median, and by about 0.3 e at most, in perchlorates, where our DFT code's match a calculation with all the electrons."}, "notes": ["A Bader charge is not an oxidation state: in a salt it's usually smaller, and in an alloy it also counts how the atoms share the space.", "Our own script averages the atoms' charges, and gives any maximum of the density on a bond between two like atoms of a non-metal or metalloid to those atoms.", "Electrons between the atoms, as in an electride, count as an atom's unless the density has a maximum there."], "values": {"mean_charges_e": {"Ru": -0.59, "Rh": -0.65, "Ga": 0.61}, "mean_basin_volumes_Å3": {"Ru": 16.2, "Rh": 16.2, "Ga": 10.7}}, "structure": {"cell": {"a": 4.233, "b": 12.702, "c": 3.006}, "sites": [["Ru", "4i", 0, 0.3358, 0], ["Rh", "2a", 0, 0, 0], ["Ga", "2c", 0.5, 0, 0.5], ["Ga", "4j", 0, 0.1691, 0.5]], "relaxed_in": "r²SCAN", "starting_structure": "a guess, made by putting other elements into another crystal's structure, and relaxing or resizing it with learned potentials"}, "ground_state": {"method": "r²SCAN", "program": "our DFT code", "energy_above_hull_meV_per_atom": 2, "magnetic_order": "none"}, "run_times": {"this_property": ["Our DFT code, r²SCAN single point with Bader charges (6 atoms, 1,080 k-points): 25 s on 4 vCPUs (AMD EPYC)."]}}